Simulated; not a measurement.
{"property": "nucleation of a metal on a surface: a small cluster, flat against heaped", "metal": "Ta", "atoms": 5, "substrate": "a free monolayer of MoS₂, with one top S in 16 missing", "series": ["Ta clusters on a free monolayer of MoS₂, with one top S in 16 missing, by the number of atoms", "Clusters of 5 atoms on a free monolayer of MoS₂, with one top S in 16 missing, by the metal", "Clusters of 5 Ta atoms, by the substrate"], "slab": "The sheet has the bulk crystal's lattice, and one atom is held so that it can't drift. Its cell has 47 atoms.", "method": "Plane-wave PAW DFT, with a dipole correction, a 2×2 k-mesh and 0.03 eV of Gaussian smearing, from which the energies are extrapolated to none. r²SCAN+rVV10 (cutoff 450 eV) chose the structures. PBEsol (420 eV) and rev-vdW-DF2 (420 eV) relaxed those again wherever they give a value, with no wider search. All are on r²SCAN+rVV10's lattice. In the DFT code each final energy had a search for lower electronic states with collinear spins, which doesn't try every magnetic order. There is no spin–orbit, zero-point or thermal term, and no vibrations were calculated. The free atom is in each method's lowest state, which needn't be the real atom's.", "search": "The learned potentials PET-MAD-S v1.6.0 and PET-OMat-S v1.0.0 (with D3) and a third one relaxed 490 random, grown and altered starts, and any that split or came within 4.3 Å of its periodic image was dropped. r²SCAN+rVV10 at 450 eV on a 1×1 k-mesh shifted off Γ began to relax 23 of their low structures, and went on with 9, of which 5 had the full settings. A potential also chose some of the relaxations' steps, but every structure here ends on DFT's own forces (at most 0.06 eV/Å, or 0.08 in the other relaxed methods).", "definitions": "A cluster is heaped if an atom sits on top of others, or stands over 1.2 Å above one and clearly further from the slab, so an upright one counts. Any other is called flat, and can be tilted, puckered or even three-dimensional. Either may be a saddle. One under which a bond of the slab has parted counts apart, as reacted. Reactions, alloying and defects weren't searched for. But for their difference, the energies are of the lower of flat and heaped, and a positive binding is a gain.", "known_errors": "This method missed our own marks against measurements. In r²SCAN+rVV10, dimers' binding on metals had a median error of 47% (0.09 eV; always guessing the measured median gives 34%), too strong in 6 of 14, with the right sign in 10 of 11 changes over 0.1 eV. Lone atoms' binding, nearly all on metals, had a median error of 26% (0.53 eV; always guessing the measured median gives 15%), too strong in 21 of 26, with the right sign in 48 of 62 changes over 0.1 eV. Whether the flat cluster of six is the lower gave the observed wetting in 50 of 59 pairs, and wrongly said 'wets' in 9 and 'does not wet' in 0, while guessing that metals alone are wetted gets 50. No nitride, silica or passivated face was among these. A search of twice the effort from another seed, on 25 random pairs of this sort, ended over 0.1 eV lower for 8 of 129 structures and as much higher for 1 (by at most 1.2 eV, or 11% of that one's binding against free atoms). It found 6 forms that the first hadn't, and missed 3. With a denser mesh (and a metal one layer thicker) or a wider sheet, the binding per atom of 12 clusters of four against free atoms moved by at most 0.09 eV (2%). Heaped less flat moved by at most 0.11 eV (10% of its mean size), but for one case whose new search missed the lowest heap, by 2.0 eV.", "doubts": ["The lone adatom sits in the cell's one vacancy, so a binding against lone adatoms or smaller clusters sets one cluster on one vacancy against parts that each have their own. It's far weaker than the binding of an atom that arrives over the perfect sheet, and a negative value doesn't mean that the atoms repel.", "Some of these results are doubtful; see the notes after them."], "note": "Its flat form's atoms differ in height by 1.2 Å, so that form isn't a level layer.", "energies_eV": {"heaped less flat, for the whole cluster (positive if flat is lower)": {"r²SCAN+rVV10": -0.76, "PBEsol": -0.63, "rev-vdW-DF2": -1.11}, "binding per atom, against lone adatoms": {"r²SCAN+rVV10": -0.35, "PBEsol": -0.15, "rev-vdW-DF2": -0.15}, "binding of the last atom, against a lone adatom": {"r²SCAN+rVV10": -0.54, "PBEsol": -0.38, "rev-vdW-DF2": 0.0}, "energy per atom over the bulk metal": {"r²SCAN+rVV10": 2.38, "PBEsol": 2.28, "rev-vdW-DF2": 2.2}, "binding per atom, against free atoms": {"r²SCAN+rVV10": 5.93, "PBEsol": 6.65, "rev-vdW-DF2": 6.06}, "binding against two clusters, of 3 and 2 atoms": {"r²SCAN+rVV10": 0.72, "PBEsol": 0.89, "rev-vdW-DF2": 1.09}}, "agreement_on_the_sign": {"heaped less flat, for the whole cluster (positive if flat is lower)": "all 3 methods agree", "binding per atom, against lone adatoms": "all 3 methods agree"}, "reacted_over_the_lowest_intact_in_r²SCAN+rVV10_eV": -3.06, "structures_in_r²SCAN+rVV10": {"surface_cell_ang": [[12.69, 0.0], [-6.35, 10.99]], "flat": {"shape": "three-dimensional", "raised_atoms": 0, "distances_between_neighbours_ang": [2.52, 2.61, 2.69, 2.71, 2.72, 2.75, 2.97], "each_atom's_nearest_in_the_slab_ang": ["S 2.35, S 2.53", "S 2.54, S 2.63, Mo 2.64, Mo 2.92", "S 2.37", "S 2.33, S 2.48, S 2.58", "S 2.29, S 2.40, S 2.48"], "heights_over_the_clean_slab's_highest_atom_but_H_ang": [1.56, 0.44, 1.67, 1.53, 1.46], "largest_move_of_a_slab_atom_but_H_ang": 0.3, "bader_charge_e": 3.25, "atoms'_Hirshfeld_moments_muB": [0.2, -0.1, 0.1, 0.4, 1.5], "moment_of_the_cell_muB": 3.0, "highest_filled_and_lowest_empty_level_on_the_mesh_from_the_vacuum_eV": [-4.15, -3.84], "binding_within_the_cluster_lifted_off_and_frozen_eV": 17.11, "binding_of_that_frozen_cluster_to_the_slab_eV": 11.77, "distance_to_its_periodic_image_ang": 7.5, "atoms_from_its_middle_ang": ["Ta 0.82 -0.66 0.22", "Ta -0.74 -2.44 -0.89", "Ta -1.88 -0.56 0.34", "Ta -0.47 1.73 0.20", "Ta 2.27 1.93 0.13"], "nearest_slab_atoms_ang": ["S 0.95 0.95 -1.47", "S -2.32 1.07 -1.32", "S 2.53 3.83 -1.31", "S 4.07 0.98 -1.29", "S 2.44 -1.79 -1.36", "S -2.19 -4.44 -1.47", "S -0.66 3.79 -1.35", "S 0.88 -4.43 -1.48", "Mo -0.65 -3.68 -3.22", "S -3.76 -1.74 -1.30", "Mo -2.20 -0.89 -2.89", "Mo 0.86 -0.92 -2.95", "Mo 2.53 1.94 -2.98", "Mo -0.67 1.96 -2.97"]}, "heaped": {"shape": "three-dimensional", "raised_atoms": 1, "distances_between_neighbours_ang": [2.5, 2.54, 2.55, 2.6, 2.61, 2.66, 2.73, 2.8, 3.03], "each_atom's_nearest_in_the_slab_ang": ["S 2.51, S 2.63, Mo 2.79, Mo 2.85", "S 2.52", "S 4.43", "S 2.44, S 2.54", "S 2.47"], "heights_over_the_clean_slab's_highest_atom_but_H_ang": [0.63, 2.29, 3.37, 1.73, 2.44], "largest_move_of_a_slab_atom_but_H_ang": 0.22, "bader_charge_e": 2.05, "atoms'_Hirshfeld_moments_muB": [0.1, 0.3, 0.4, 0.2, -0.1], "moment_of_the_cell_muB": 1.0, "highest_filled_and_lowest_empty_level_on_the_mesh_from_the_vacuum_eV": [-3.86, -3.48], "binding_within_the_cluster_lifted_off_and_frozen_eV": 21.49, "binding_of_that_frozen_cluster_to_the_slab_eV": 8.15, "distance_to_its_periodic_image_ang": 8.9, "atoms_from_its_middle_ang": ["Ta 0.88 0.40 -1.46", "Ta -1.18 -1.06 0.20", "Ta 0.40 0.70 1.28", "Ta -1.37 1.47 -0.36", "Ta 1.27 -1.51 0.35"], "nearest_slab_atoms_ang": ["S -2.93 0.61 -2.04", "S 1.68 -2.04 -2.02", "S 3.31 0.67 -2.07", "S -1.34 -2.05 -2.12", "S -1.35 3.38 -2.02", "Mo 1.85 1.59 -3.80", "Mo 0.20 -1.19 -3.73", "S 1.76 3.31 -2.11", "Mo -1.30 1.52 -3.56"]}, "reacted": {"shape": "three-dimensional", "distances_between_neighbours_ang": [2.5, 2.55, 2.64, 2.64, 2.68, 2.69, 2.99, 3.12], "each_atom's_nearest_in_the_slab_ang": ["S 2.58, S 2.59, Mo 2.75, Mo 2.77", "S 2.53, S 2.54, S 2.60, Mo 2.80, Mo 2.81", "S 2.39, S 2.39, S 2.57", "S 2.38, S 2.47", "S 2.64"], "heights_over_the_clean_slab's_highest_atom_but_H_ang": [0.5, 0.58, 1.69, 1.61, 2.58], "slab_bonds_parted": {"Mo–S": 3}, "largest_move_of_a_slab_atom_but_H_ang": 3.04, "bader_charge_e": 3.55, "atoms'_Hirshfeld_moments_muB": [0.1, 0.0, 0.1, 0.4, 0.0], "moment_of_the_cell_muB": 1.0, "highest_filled_and_lowest_empty_level_on_the_mesh_from_the_vacuum_eV": [-4.34, -4.02], "distance_to_its_periodic_image_ang": 9.2, "atoms_from_its_middle_ang": ["Ta 0.17 -1.88 -0.89", "Ta 1.77 0.80 -0.81", "Ta -0.39 1.95 0.30", "Ta -1.94 -0.61 0.21", "Ta 0.40 -0.26 1.18"], "nearest_slab_atoms_ang": ["S -2.04 1.24 -1.28", "S 1.72 2.01 1.41", "S -3.55 -1.61 -1.36", "S 2.67 -1.50 -1.39", "S -0.37 3.94 -1.32", "S 1.13 -4.21 -1.40", "S 4.27 1.18 -1.39", "Mo 1.18 -0.65 -3.13", "Mo -0.43 -3.41 -3.11", "Mo 2.78 2.14 -3.06", "Mo -1.86 -0.69 -2.86", "Mo -0.30 2.03 -2.83", "S -1.96 -4.25 -1.44", "S 2.77 3.92 -1.43"]}}, "lone_adatom": {"binding_against_the_free_atom_eV": {"r²SCAN+rVV10": 6.28, "PBEsol": 6.8, "rev-vdW-DF2": 6.21}, "in_r²SCAN+rVV10": {"each_atom's_nearest_in_the_slab_ang": ["Mo 2.59, Mo 2.59, S 2.63, S 2.64, Mo 2.90"], "heights_over_the_clean_slab's_highest_atom_but_H_ang": [0.29], "largest_move_of_a_slab_atom_but_H_ang": 0.2, "bader_charge_e": 0.95, "atoms'_Hirshfeld_moments_muB": [0.8], "moment_of_the_cell_muB": 1.0, "highest_filled_and_lowest_empty_level_on_the_mesh_from_the_vacuum_eV": [-4.46, -4.0]}}, "free_atom's_unpaired_electrons": {"r²SCAN+rVV10": 3.0, "PBEsol": 3.0, "rev-vdW-DF2": 3.0, "HSE06+D3(BJ)": 3.0}, "bulk_metal_cohesive_energy_eV": {"r²SCAN+rVV10": 8.31, "PBEsol": 8.93, "rev-vdW-DF2": 8.26}, "clean_slab_in_r²SCAN+rVV10": {"band_edges_from_the_vacuum_on_a_3x3_mesh_through_Gamma_eV": [-6.02, -4.85]}, "other_runs": "Those of the lone adatom, the clean slab and the other references are in this pair's record of two atoms, and each smaller cluster's in its own.", "notes_on_the_results": {"doubts": ["With 2, 3, 4 and 5 Ta a reacted structure lies lower in r²SCAN+rVV10, so the intact ones that the energies use are only metastable."]}, "run_times": ["relaxations with a learned potential, and not DFT, 5 runs (52 atoms): 1 to 27 s each on one shared H100.", "search for a cluster's structures on the learned potential PET-MAD-S v1.6.0 (52 atoms): 285 s on 8 vCPUs (Intel Xeon).", "search for a cluster's structures on the learned potential PET-OMat-S v1.0.0 (52 atoms): 210 s on 8 vCPUs (Intel Xeon).", "r²SCAN+rVV10 points of a first look at a cluster, in the DFT code, 14 runs (52 atoms): 146 to 557 s each on 8 vCPUs (AMD EPYC, Intel Xeon).", "r²SCAN+rVV10 points of a first look at a cluster (first steps chosen on PET-OMat-S v1.0.0, corrected to them), in the DFT code, 6 runs (52 atoms): 198 to 604 s each on 8 vCPUs (AMD EPYC, Intel Xeon).", "r²SCAN+rVV10 points of a first look at a cluster (first steps chosen on PET-MAD-S v1.6.0, corrected to them), in the DFT code, 3 runs (52 atoms): 223 to 645 s each on 8 vCPUs (AMD EPYC).", "r²SCAN+rVV10 points that relax a cluster (first steps chosen on PET-OMat-S v1.0.0, corrected to them), in the DFT code, 4 runs (52 atoms): 107 to 608 s each on 8 vCPUs (AMD EPYC, Intel Xeon).", "r²SCAN+rVV10 points that relax a cluster, in the DFT code, 4 runs (52 atoms): 301 to 1,226 s each on 8 vCPUs (AMD EPYC, AMD EPYC 9755, Intel Xeon).", "r²SCAN+rVV10 points that relax a cluster (first steps chosen on PET-MAD-S v1.6.0, corrected to them), in the DFT code (52 atoms): 332 s on 8 vCPUs (Intel Xeon).", "r²SCAN+rVV10 points that relax a cluster, with the search for lower states (first steps chosen on PET-OMat-S v1.0.0, corrected to them), in the DFT code, 2 runs (52 atoms): 343 to 904 s each on 16 vCPUs (AMD EPYC, Intel Xeon).", "r²SCAN+rVV10 points that relax a cluster, with the search for lower states, in the DFT code, 3 runs (52 atoms): 408 to 517 s each on 16 vCPUs (AMD EPYC, Intel Xeon).", "PBEsol points that relax a cluster, with the search for lower states (first steps chosen on PET-OMat-S v1.0.0, corrected to them), in the DFT code (52 atoms): 401 s on 16 vCPUs (Intel Xeon).", "rev-vdW-DF2 points that relax a cluster, with the search for lower states (first steps chosen on PET-OMat-S v1.0.0, corrected to them), in the DFT code (52 atoms): 381 s on 16 vCPUs (Intel Xeon).", "r²SCAN+rVV10 single points of a cluster lifted off its slab, with the search for lower states, in the DFT code, 2 runs (5 atoms): 58 to 375 s each on 8 vCPUs (AMD EPYC).", "PBEsol points that relax a cluster, with the search for lower states, in the DFT code (52 atoms): 172 s on 16 vCPUs (AMD EPYC).", "rev-vdW-DF2 points that relax a cluster, with the search for lower states, in the DFT code (52 atoms): 270 s on 16 vCPUs (AMD EPYC)."]}